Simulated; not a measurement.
{"formula": "Ra2MgUO6", "space_group": "Fm-3m", "property": "Bader charges", "method": {"name": "r²SCAN, with Bader's analysis of the density", "program": "our DFT code", "known_error": "In our tests on over 100 crystals, our DFT code's and VASP's mean charges of an element differed by 0.01 e in the median, and by about 0.3 e at most, in perchlorates, where our DFT code's match a calculation with all the electrons."}, "notes": ["A Bader charge is not an oxidation state: in a salt it's usually smaller, and in an alloy it also counts how the atoms share the space.", "Our own script averages the atoms' charges, and gives any maximum of the density on a bond between two like atoms of a non-metal or metalloid to those atoms.", "The values leave out spin–orbit coupling.", "The remaining notes are on the crystal's structure and ground state.", "Nearly all the compounds of Ra from which the hull is built are copies of like elements' compounds, so a missing competing phase is likelier than usual.", "Where empty 5f levels set the gap, that in r²SCAN can be far narrower than a hybrid functional's, and we haven't tested it against measurement.", "With spin–orbit coupling a gap in r²SCAN is usually too narrow, so it needn't be nearer the real one than the gap without."], "values": {"mean_charges_e": {"Ra": 1.63, "Mg": 1.76, "U": 2.88, "O": -1.32}, "mean_basin_volumes_Å3": {"Ra": 25.1, "Mg": 5.0, "U": 13.6, "O": 14.1}}, "structure": {"cell": {"a": 8.504}, "sites": [["Ra", "8c", 0.25, 0.25, 0.25], ["Mg", "4a", 0, 0, 0], ["U", "4b", 0.5, 0.5, 0.5], ["O", "24e", 0.2538, 0, 0]], "relaxed_in": "r²SCAN", "starting_structure": "a guess, made by putting other elements into another crystal's structure, with its cell estimated from like compounds, by learned potentials and a fit to DFT's volumes"}, "ground_state": {"method": "r²SCAN", "program": "our DFT code", "energy_above_hull_meV_per_atom": 0, "magnetic_order": "none"}, "run_times": {"this_property": ["Our DFT code, r²SCAN single point with Bader charges (10 atoms, 6×6×6 k-mesh): 13 s on 4 vCPUs (Intel Xeon)."]}}